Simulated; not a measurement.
{"property": "local vibrational modes of a defect", "host": "zinc-blende GaP", "formula": "GaP", "defect": "N on a site of P paired with a vacancy of P", "symbol": "N_P–v_P", "charge": "-1", "space_group_of_the_host": "F-43m", "series": ["Local modes of N on a site of P paired with another defect, in zinc-blende GaP", "Local modes of N_P–v_P in zinc-blende GaP, by charge", "Local modes of N_P–v_P(-1) across hosts"], "method": "Every value is calculated by DFT, and not measured, in the plane-wave PAW program VASP 6.6.1, and is in the meta-GGA r²SCAN unless it's under another method's name. The cell has 64 sites, on the lattice of r²SCAN in our DFT code, with a shifted 2×2×2 k-mesh, a cutoff of 500 eV and the PAW files Ga_d_GW, N_GW_new and P_GW. Its charge has a uniform background, and its forces no correction for that. Each run began with a rough one in PBEsol, from neutral atoms, whose mismatch in charge can set off a BRMIX warning there. The form and spin that it starts from were the lowest at this charge in HSE06, in a search of many sites, shapes and spins in our DFT code, on an earlier build, in which this charge is stable for some Fermi levels. That leaves out states whose carrier spreads into the host's bands. Such a search misses a lower form in about 4% of cases. r²SCAN relaxed that start, and moved the light atom (N#1) by ±0.02 Å along three axes. The other force constants began as the perfect supercell's in r²SCAN, with guessed springs for new bonds. Those that a local mode needs were then calculated, by further moves along it, until at least 95% of it lay along calculated moves. That analysis is by our own code. To compare methods, r²SCAN, the screened hybrid HSE06 and the GGAs PBEsol and RPBE were each set to relax the defect in a cell of 64 sites with one k-point, and to move it there along the highest of those modes, up to three (only the highest of a degenerate set), allowing for a small change in their shape. All keep that one lattice. Each method's own would change its values. There is no dispersion term, spin–orbit coupling, temperature or zero-point expansion of the lattice.", "lab_check": "For modes of heavier atoms, r²SCAN passed a check against 45 measured lines in semiconductors, with none in an oxide. It found no mode for one. Its harmonic values of the rest were 2.0% off on average and 9% at worst, and its changes between defects in one host were 8% off, with the right sign in 269 of the 270 that were over 3%. HSE06 was about 2% off, and PBEsol and RPBE 3 to 4% too low. Over both H and heavier atoms, 45 isotope shifts were 4.6% off. Most of the measured lines were read in abstracts, reviews and tables, and no mode in a gap of the host's bands was among them.", "known_error": "No larger cell was tried in this host. In silicon, a cell of this size with this k-mesh mostly gave wavenumbers up to 3% lower than one of 216 sites, and another structure for H beside Pt or Ag. Harder PAW files at 950 eV changed 115 defects' modes by 0.5% on average and 7% at most. Moving every atom changed three defects' by at most 0.2%. A mode near a band's edge can count as local in one cell and not in another, and one can be missed if it's weakly localised, above all in a gap, or if it lies mostly on a displaced neighbour. Under 1,000 cm⁻¹ HSE06's values, which come from its forces, are now and then rough. ", "definitions": "A local mode here lies outside the perfect crystal's phonon bands (over 1% above their top, or in a gap and 2.5% clear of them), and has at least 30% of its kinetic energy on the light atoms and their neighbours. The defect's other atoms may have modes of their own, which are given apart, and only where they were calculated and lie over 2% above the bands. The point group is that of the atoms within about 3 Å of the defect, to 0.05 Å. Modes that it makes degenerate are given as one, at their mean, since the cell's shape and its k-points can split them, and can lower the point group too. Wavenumbers are harmonic unless they're called anharmonic, and are for each element's commonest isotope. Whether a mode shows in infrared absorption or Raman scattering isn't calculated. A light atom's force constants and own wavenumbers are with every other atom held, along its three principal axes, and aren't lines of a spectrum. Its quartiles are those of the wavenumbers among which its kinetic energy along that axis is shared once all atoms move. Inside the host's bands these are rough, since they rest mostly on the perfect crystal's force constants, and are no sharp lines. A small v is a vacancy.", "structure_in_r²SCAN": {"shape": "One N lies on a 4-fold site of P, with 4 Ga at 2.04 to 2.10 Å. A 4-fold site of P is empty, 3.93 Å from the N. Of the host's other atoms, these have drawn together: Ga–Ga from 3.86 to 2.89 Å and Ga–Ga from 3.86 to 2.91 Å.", "point_group": "C1", "atoms_Å": {"N#1": "0.000 0.000 0.000", "Ga#2": "-1.103 -1.234 -1.189", "Ga#3": "-1.192 1.185 1.172", "Ga#4": "1.281 1.136 -1.137", "Ga#5": "1.158 -0.938 1.478"}, "largest_force_left_eV/Å": 0.007}, "electrons_in_r²SCAN": {"net_spin_μB": 0, "least_gap_within_one_spin_at_the_k_point_eV": 1.03, "energies_of_other_net_spins_above_it_unrelaxed_with_64_sites_and_one_k_point_eV": {"2 μB": 1.03}}, "top_of_the_host's_phonon_bands_in_r²SCAN": "398 cm⁻¹, from the force constants of a perfect cell of 216 sites. Those lack the long-range field of the longest longitudinal optical waves, which may lie higher, or in a gap. Without that field a gap among the optical bands can also close, and a mode in it then isn't listed.", "local_modes": [{"r²SCAN_wavenumber_cm⁻¹": 501, "degeneracy": 1, "lies": "26% above the host's phonon bands", "shares_of_its_kinetic_energy": {"N#1": 0.92, "Ga#2": 0.02}, "moves_for_a_longest_of_1": {"N#1": "0.25 0.76 0.60", "Ga#2": "-0.03 -0.05 -0.04", "Ga#3": "0.01 -0.05 -0.03"}, "changes_of_bonds_with_those_moves": {"N#1–Ga#2": 1.02, "N#1–Ga#3": -0.69, "N#1–Ga#4": -0.27, "N#1–Ga#5": -0.24}, "direction_of_N#1's_move": "16° from a ⟨110⟩ direction", "isotopes_in_r²SCAN": [{"change": "¹⁵N in place of ¹⁴N at N#1", "wavenumber_cm⁻¹": 485, "shift_cm⁻¹": -15.6}], "by_method_with_64_sites_and_one_k_point_cm⁻¹": {"r²SCAN": 506, "HSE06": 517, "PBEsol": 493, "RPBE": 491}, "methods'_range_as_%_of_their_mean": 5.1}, {"r²SCAN_wavenumber_cm⁻¹": 487, "degeneracy": 1, "lies": "22% above the host's phonon bands", "shares_of_its_kinetic_energy": {"N#1": 0.92, "Ga#4": 0.02}, "moves_for_a_longest_of_1": {"N#1": "-0.79 -0.20 0.58", "Ga#3": "0.05 -0.01 -0.03", "Ga#4": "0.05 0.03 -0.04"}, "changes_of_bonds_with_those_moves": {"N#1–Ga#2": -0.22, "N#1–Ga#3": -0.73, "N#1–Ga#4": 0.99}, "direction_of_N#1's_move": "14° from a ⟨110⟩ direction", "isotopes_in_r²SCAN": [{"change": "¹⁵N in place of ¹⁴N at N#1", "wavenumber_cm⁻¹": 472, "shift_cm⁻¹": -15.0}], "by_method_with_64_sites_and_one_k_point_cm⁻¹": {"r²SCAN": 495, "HSE06": 501, "PBEsol": 483, "RPBE": 482}, "methods'_range_as_%_of_their_mean": 4.0}, {"r²SCAN_wavenumber_cm⁻¹": 441, "degeneracy": 1, "lies": "11% above the host's phonon bands", "shares_of_its_kinetic_energy": {"N#1": 0.85}, "moves_for_a_longest_of_1": {"N#1": "-0.56 0.62 -0.55", "Ga#5": "0.03 -0.04 0.04"}, "changes_of_bonds_with_those_moves": {"N#1–Ga#2": -0.27, "N#1–Ga#3": -0.4, "N#1–Ga#4": -0.31, "N#1–Ga#5": 1.04}, "direction_of_N#1's_move": "3° from a ⟨111⟩ direction", "isotopes_in_r²SCAN": [{"change": "¹⁵N in place of ¹⁴N at N#1", "wavenumber_cm⁻¹": 428, "shift_cm⁻¹": -12.4}], "by_method_with_64_sites_and_one_k_point_cm⁻¹": {"r²SCAN": 448, "HSE06": 450, "PBEsol": 421, "RPBE": 428}, "methods'_range_as_%_of_their_mean": 6.7}], "light_atoms_in_r²SCAN": [{"atom": "N#1", "neighbours_Å": {"Ga#2": 2.038, "Ga#3": 2.05, "Ga#4": 2.055, "Ga#5": 2.099}, "principal_axes": [{"axis": "0.24 0.76 0.60", "force_constant_eV/Å²": 12.1, "own_wavenumber_cm⁻¹": 485, "quartiles_cm⁻¹": [500, 500, 500]}, {"axis": "0.79 0.21 -0.58", "force_constant_eV/Å²": 11.5, "own_wavenumber_cm⁻¹": 472, "quartiles_cm⁻¹": [490, 490, 490]}, {"axis": "-0.57 0.61 -0.55", "force_constant_eV/Å²": 9.2, "own_wavenumber_cm⁻¹": 423, "quartiles_cm⁻¹": [440, 440, 440]}]}], "bonds_by_method_with_64_sites_and_one_k_point_Å": {"mean from N#1 to Ga#2, Ga#3, Ga#4 and Ga#5": {"r²SCAN": 2.055, "HSE06": 2.048, "PBEsol": 2.045, "RPBE": 2.062}}, "host_crystal": {"primitive_cell_Å": ["2.7260 -2.7260 0.0000", "-2.7260 0.0000 -2.7260", "2.7260 2.7260 0.0000"], "supercell_matrices": {"64 sites": [[-2, -4, -2], [-2, 0, 2], [-2, 0, -2]]}}, "run_times": ["r²SCAN relaxation, force constants and local modes, in VASP, in the small cell, on a 2×2×2 k-mesh (63 atoms): 2,475 s on 32 vCPUs (Intel Xeon).", "r²SCAN relaxation and displacements, in VASP, in the small cell (63 atoms): 1,607 s on 16 vCPUs (Intel Xeon).", "HSE06 relaxation and displacements, in VASP, in the small cell (63 atoms): 1,852 s on 32 vCPUs (AMD EPYC).", "PBEsol relaxation and displacements, in VASP, in the small cell (63 atoms): 1,181 s on 16 vCPUs (AMD EPYC).", "RPBE relaxation and displacements, in VASP, in the small cell (63 atoms): 451 s on 16 vCPUs (Intel Xeon).", "r²SCAN single point at another spin, in VASP, in the small cell (63 atoms): 205 s on 16 vCPUs (AMD EPYC)."]}